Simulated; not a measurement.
{"series": "Diffusion of O along the (11-22)[1-100] symmetric tilt boundary of metals", "what_changes": "the host", "about": "These values are gathered from the members' own records, and the series may have further members that aren't given here. A pair of members is compared in the methods that have both. The methods disagree on it if two put it in opposite orders, each by more than any stated margin, and it's otherwise too close to tell if one is within that margin. Signs are counted likewise. A percentage is null where the mean size is within the margin. Agreement between methods doesn't show that they're right.", "quantities": [{"quantity": "activation energy in the easiest direction, in eV", "methods_and_checks": [{"for": ["Co (hcp)"], "about": "Each activation energy counts from the lowest state in its own cell, so a boundary that binds the mover can have a higher one than the crystal and still carry more. H, B, C, N and O were made to travel only as interstitials. This sort missed its lab check, of activation energies in metals. Differences between guests in one metal were off by 0.41 eV, or 148% of their measured size. Differences between metals' self-diffusion were off by 0.50 eV, or 54% of their measured size. Most guests' measurements are of the triple product, which includes segregation, and were compared with the route's top over the guest in the perfect crystal. The median of three of our higher-energy boundaries stood for a polycrystal. Each was taken in its easiest direction, though a real polycrystal needs the harder ones too."}, {"for": ["Ru (hcp)"], "about": "r²SCAN forms and saddles in the DFT code, from a learned potential's search, with the other methods as single points on those structures, scaled to their own lattices. They're at 0 K, with one defect in a small periodic cell. Each activation energy counts from the lowest state in its own cell, so a boundary that binds the mover can have a higher one than the crystal and still carry more. H, B, C, N and O were made to travel only as interstitials. This sort missed its lab check, of activation energies in metals. Differences between guests in one metal were off by 0.41 eV, or 148% of their measured size. Differences between metals' self-diffusion were off by 0.50 eV, or 54% of their measured size. Most guests' measurements are of the triple product, which includes segregation, and were compared with the route's top over the guest in the perfect crystal. The median of three of our higher-energy boundaries stood for a polycrystal. Each was taken in its easiest direction, though a real polycrystal needs the harder ones too."}], "members": [{"member": "Co (hcp)"}, {"member": "Ru (hcp)", "r²SCAN": 0.82, "PBEsol": 0.8, "RPBE": 0.68}]}, {"quantity": "segregation energy of the lowest state, in eV (negative where it's bound)", "methods_and_checks": [{"for": ["Co (hcp)"], "about": "Each activation energy counts from the lowest state in its own cell, so a boundary that binds the mover can have a higher one than the crystal and still carry more. H, B, C, N and O were made to travel only as interstitials. This sort missed its lab check, of activation energies in metals. Differences between guests in one metal were off by 0.41 eV, or 148% of their measured size. Differences between metals' self-diffusion were off by 0.50 eV, or 54% of their measured size. Most guests' measurements are of the triple product, which includes segregation, and were compared with the route's top over the guest in the perfect crystal. The median of three of our higher-energy boundaries stood for a polycrystal. Each was taken in its easiest direction, though a real polycrystal needs the harder ones too."}, {"for": ["Ru (hcp)"], "about": "r²SCAN forms and saddles in the DFT code, from a learned potential's search, with the other methods as single points on those structures, scaled to their own lattices. They're at 0 K, with one defect in a small periodic cell. Each activation energy counts from the lowest state in its own cell, so a boundary that binds the mover can have a higher one than the crystal and still carry more. H, B, C, N and O were made to travel only as interstitials. This sort missed its lab check, of activation energies in metals. Differences between guests in one metal were off by 0.41 eV, or 148% of their measured size. Differences between metals' self-diffusion were off by 0.50 eV, or 54% of their measured size. Most guests' measurements are of the triple product, which includes segregation, and were compared with the route's top over the guest in the perfect crystal. The median of three of our higher-energy boundaries stood for a polycrystal. Each was taken in its easiest direction, though a real polycrystal needs the harder ones too."}], "members": [{"member": "Co (hcp)"}, {"member": "Ru (hcp)", "r²SCAN": -0.67, "PBEsol": -0.7, "RPBE": -0.59}]}, {"quantity": "activation energy in the easiest direction less the perfect crystal's, in eV", "methods_and_checks": [{"for": ["Co (hcp)"], "about": "Each activation energy counts from the lowest state in its own cell, so a boundary that binds the mover can have a higher one than the crystal and still carry more. H, B, C, N and O were made to travel only as interstitials. This sort missed its lab check, of activation energies in metals. Differences between guests in one metal were off by 0.41 eV, or 148% of their measured size. Differences between metals' self-diffusion were off by 0.50 eV, or 54% of their measured size. Most guests' measurements are of the triple product, which includes segregation, and were compared with the route's top over the guest in the perfect crystal. The median of three of our higher-energy boundaries stood for a polycrystal. Each was taken in its easiest direction, though a real polycrystal needs the harder ones too."}, {"for": ["Ru (hcp)"], "about": "r²SCAN forms and saddles in the DFT code, from a learned potential's search, with the other methods as single points on those structures, scaled to their own lattices. They're at 0 K, with one defect in a small periodic cell. Each activation energy counts from the lowest state in its own cell, so a boundary that binds the mover can have a higher one than the crystal and still carry more. H, B, C, N and O were made to travel only as interstitials. This sort missed its lab check, of activation energies in metals. Differences between guests in one metal were off by 0.41 eV, or 148% of their measured size. Differences between metals' self-diffusion were off by 0.50 eV, or 54% of their measured size. Most guests' measurements are of the triple product, which includes segregation, and were compared with the route's top over the guest in the perfect crystal. The median of three of our higher-energy boundaries stood for a polycrystal. Each was taken in its easiest direction, though a real polycrystal needs the harder ones too."}], "members": [{"member": "Co (hcp)"}, {"member": "Ru (hcp)", "r²SCAN": -0.31, "PBEsol": -0.24, "RPBE": -0.31}]}, {"quantity": "activation energy of that mover's dilute flux in the easiest direction less the perfect crystal's, in eV (with the segregation energy counted)", "methods_and_checks": [{"for": ["Co (hcp)"], "about": "Each activation energy counts from the lowest state in its own cell, so a boundary that binds the mover can have a higher one than the crystal and still carry more. H, B, C, N and O were made to travel only as interstitials. This sort missed its lab check, of activation energies in metals. Differences between guests in one metal were off by 0.41 eV, or 148% of their measured size. Differences between metals' self-diffusion were off by 0.50 eV, or 54% of their measured size. Most guests' measurements are of the triple product, which includes segregation, and were compared with the route's top over the guest in the perfect crystal. The median of three of our higher-energy boundaries stood for a polycrystal. Each was taken in its easiest direction, though a real polycrystal needs the harder ones too."}, {"for": ["Ru (hcp)"], "about": "r²SCAN forms and saddles in the DFT code, from a learned potential's search, with the other methods as single points on those structures, scaled to their own lattices. They're at 0 K, with one defect in a small periodic cell. Each activation energy counts from the lowest state in its own cell, so a boundary that binds the mover can have a higher one than the crystal and still carry more. H, B, C, N and O were made to travel only as interstitials. This sort missed its lab check, of activation energies in metals. Differences between guests in one metal were off by 0.41 eV, or 148% of their measured size. Differences between metals' self-diffusion were off by 0.50 eV, or 54% of their measured size. Most guests' measurements are of the triple product, which includes segregation, and were compared with the route's top over the guest in the perfect crystal. The median of three of our higher-energy boundaries stood for a polycrystal. Each was taken in its easiest direction, though a real polycrystal needs the harder ones too."}], "members": [{"member": "Co (hcp)"}, {"member": "Ru (hcp)", "r²SCAN": -0.98, "PBEsol": -0.93, "RPBE": -0.9}]}]}